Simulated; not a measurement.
{"series": "Adsorption of Pt(MeCp)Me3 on H-ended Si", "what_changes": "the face", "about": "These values are gathered from the members' own records, and the series may have further members that aren't given here. A pair of members is compared in the methods that have both. The methods disagree on it if two put it in opposite orders, each by more than any stated margin, and it's otherwise too close to tell if one is within that margin. Signs are counted likewise. A percentage is null where the mean size is within the margin. Agreement between methods doesn't show that they're right.", "quantities": [{"quantity": "adsorption energy, in eV", "methods_and_checks": ["Plane-wave PAW DFT, with one adsorbate in a periodic slab's cell. A learned potential proposed the poses, r²SCAN+rVV10 relaxed the best, and the other functionals took its lowest structure, which they relaxed again on metals and left as it was elsewhere, so another form may be lower in them. Each value is for the lowest structure found in which the adsorbate stays whole, counted from the clean slab and the free adsorbate, and is negative for binding. A member that reacted in every start, or in effect in its lowest structure, is missing. Reactions weren't searched for and no barrier was calculated, so a member with no remark on a lower product may be only metastable too. Members can also differ in their cell, as each one's coverage shows, and unlike surfaces in their slab's thickness and in how fully they're ended."], "members": [{"member": "Si(100)-(2×1), with one H on each dimer atom", "note": "0.8 per nm²; no bond to the surface; its class is unchecked against measurements", "r²SCAN+rVV10": -0.52, "rev-vdW-DF2": -0.51, "RPBE-D3": -0.53, "HSE06-D3": -0.68, "ωB97M-V": -0.65}, {"member": "Si(110), with one H on each top Si atom", "note": "0.8 per nm²; no bond to the surface; its class is unchecked against measurements", "r²SCAN+rVV10": -0.48, "rev-vdW-DF2": -0.47, "RPBE-D3": -0.49, "HSE06-D3": -0.61, "ωB97M-V": -0.59}, {"member": "Si(111), with one H on each top Si atom", "note": "0.9 per nm²; no bond to the surface; its class is unchecked against measurements", "r²SCAN+rVV10": -0.43, "rev-vdW-DF2": -0.44, "RPBE-D3": -0.47, "HSE06-D3": -0.59, "ωB97M-V": -0.55}], "agreement": {"margin": 0.05, "all methods": {"on_each_member's_sign": {"agree": 3, "disagree": 0}, "on_each_pair's_order": {"agree": 1, "disagree": 0, "too_close_to_tell": 2}}, "rev-vdW-DF2 against r²SCAN+rVV10": {"on_each_member's_sign": {"agree": 3, "disagree": 0}, "on_each_pair's_order": {"agree": 1, "disagree": 0, "too_close_to_tell": 2}, "mean_difference": 0.00333, "mean_absolute_difference_as_percent_of_the_mean_size": 2.1, "mean_absolute_difference_in_changes_between_members_as_percent_of_their_mean_size": 22.2}, "RPBE-D3 against r²SCAN+rVV10": {"on_each_member's_sign": {"agree": 3, "disagree": 0}, "on_each_pair's_order": {"agree": 1, "disagree": 0, "too_close_to_tell": 2}, "mean_difference": -0.02, "mean_absolute_difference_as_percent_of_the_mean_size": 4.2, "mean_absolute_difference_in_changes_between_members_as_percent_of_their_mean_size": 33.3}, "HSE06-D3 against r²SCAN+rVV10": {"on_each_member's_sign": {"agree": 3, "disagree": 0}, "on_each_pair's_order": {"agree": 1, "disagree": 0, "too_close_to_tell": 2}, "mean_difference": -0.15, "mean_absolute_difference_as_percent_of_the_mean_size": 31.5, "mean_absolute_difference_in_changes_between_members_as_percent_of_their_mean_size": 33.3}, "ωB97M-V against r²SCAN+rVV10": {"on_each_member's_sign": {"agree": 3, "disagree": 0}, "on_each_pair's_order": {"agree": 1, "disagree": 0, "too_close_to_tell": 2}, "mean_difference": -0.12, "mean_absolute_difference_as_percent_of_the_mean_size": 25.2, "mean_absolute_difference_in_changes_between_members_as_percent_of_their_mean_size": 22.2}}}]}